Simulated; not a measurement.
{"series": "Pt clusters on β-Si₃N₄(10-10) with 4.5 NH₂ and 4.5 NH per nm²", "what_changes": "the number of atoms", "about": "These values are gathered from the members' own records, and the series may have further members that aren't given here. A pair of members is compared in the methods that have both. The methods disagree on it if two put it in opposite orders, each by more than any stated margin, and it's otherwise too close to tell if one is within that margin. Signs are counted likewise. A percentage is null where the mean size is within the margin. Agreement between methods doesn't show that they're right.", "quantities": [{"quantity": "binding of the last atom, against a lone adatom, in eV", "methods_and_checks": ["Slab DFT in our DFT code, on the lowest flat and heaped clusters that a search with learned potentials and DFT found. Each semilocal method relaxed those, and any hybrid's or VASP's values are single points. A positive binding is a gain. One that breaks or much stretches a bond of the slab counts as reacted, and is used only where no other was found, or where most clusters react. A cluster is heaped if an atom sits on top of others, or stands over 1.2 Å above one and clearly further from the slab, so an upright one counts. Any other is called flat, and can be tilted, puckered or even three-dimensional. Either may be a saddle. This method missed our own marks against measurements. In r²SCAN+rVV10, dimers' binding on metals had a median error of 47% (0.09 eV; always guessing the measured median gives 34%), too strong in 6 of 14, with the right sign in 10 of 11 changes over 0.1 eV. Lone atoms' binding, nearly all on metals, had a median error of 26% (0.53 eV; always guessing the measured median gives 15%), too strong in 21 of 26, with the right sign in 48 of 62 changes over 0.1 eV. Whether the flat cluster of six is the lower gave the observed wetting in 50 of 59 pairs, and wrongly said 'wets' in 9 and 'does not wet' in 0, while guessing that metals alone are wetted gets 50. No nitride, silica or passivated face was among these. The search can miss a form's lowest cluster, and the slab, its mesh or a sheet's cell can be too small. A search of twice the effort from another seed, on 25 random pairs whose surface mostly stays intact, ended over 0.1 eV lower for 8 of 129 structures and as much higher for 1 (by at most 1.2 eV, or 11% of that one's binding against free atoms). It found 6 forms that the first hadn't, and missed 3. With a denser mesh (and a metal one layer thicker) or a wider sheet, the binding per atom of 12 clusters of four against free atoms moved by at most 0.09 eV (2%). Heaped less flat moved by at most 0.11 eV (10% of its mean size), but for one case whose new search missed the lowest heap, by 2.0 eV."], "members": [{"member": "2 atoms", "note": "Its own record lists doubts.", "r²SCAN+rVV10": 1.31, "PBEsol": 0.43, "rev-vdW-DF2": 1.1, "HSE06+D3(BJ)": 0.61}, {"member": "3 atoms", "note": "Its own record lists doubts.", "r²SCAN+rVV10": 2.37, "PBEsol": 2.51, "rev-vdW-DF2": 2.44}, {"member": "4 atoms", "note": "Its flat form's atoms differ in height by 0.8 Å, so that form isn't a level layer. A reacted structure lies 0.7 eV lower in r²SCAN+rVV10. Its own record lists doubts.", "r²SCAN+rVV10": 1.94, "PBEsol": 1.4, "rev-vdW-DF2": 1.6}, {"member": "5 atoms", "note": "Its flat form's atoms differ in height by 0.9 Å, so that form isn't a level layer. Its own record lists doubts.", "r²SCAN+rVV10": 1.8, "PBEsol": 1.49, "rev-vdW-DF2": 1.91}, {"member": "6 atoms", "note": "Its flat form's atoms differ in height by 1.2 Å, so that form isn't a level layer. Its own record lists doubts.", "r²SCAN+rVV10": 2.25, "PBEsol": 1.91, "rev-vdW-DF2": 2.03}], "agreement": {"margin": 0.05, "all methods": {"on_each_member's_sign": {"agree": 5, "disagree": 0}, "on_each_pair's_order": {"agree": 9, "disagree": 1}}, "PBEsol against r²SCAN+rVV10": {"on_each_member's_sign": {"agree": 5, "disagree": 0}, "on_each_pair's_order": {"agree": 9, "disagree": 1}, "mean_difference": -0.386, "mean_absolute_difference_as_percent_of_the_mean_size": 22.9, "mean_absolute_difference_in_changes_between_members_as_percent_of_their_mean_size": 88.3}, "rev-vdW-DF2 against r²SCAN+rVV10": {"on_each_member's_sign": {"agree": 5, "disagree": 0}, "on_each_pair's_order": {"agree": 9, "disagree": 1}, "mean_difference": -0.118, "mean_absolute_difference_as_percent_of_the_mean_size": 9.8, "mean_absolute_difference_in_changes_between_members_as_percent_of_their_mean_size": 46.3}}}, {"quantity": "energy per atom over the bulk metal, in eV", "methods_and_checks": ["Slab DFT in our DFT code, on the lowest flat and heaped clusters that a search with learned potentials and DFT found. Each semilocal method relaxed those, and any hybrid's or VASP's values are single points. A positive binding is a gain. One that breaks or much stretches a bond of the slab counts as reacted, and is used only where no other was found, or where most clusters react. A cluster is heaped if an atom sits on top of others, or stands over 1.2 Å above one and clearly further from the slab, so an upright one counts. Any other is called flat, and can be tilted, puckered or even three-dimensional. Either may be a saddle. This method missed our own marks against measurements. In r²SCAN+rVV10, dimers' binding on metals had a median error of 47% (0.09 eV; always guessing the measured median gives 34%), too strong in 6 of 14, with the right sign in 10 of 11 changes over 0.1 eV. Lone atoms' binding, nearly all on metals, had a median error of 26% (0.53 eV; always guessing the measured median gives 15%), too strong in 21 of 26, with the right sign in 48 of 62 changes over 0.1 eV. Whether the flat cluster of six is the lower gave the observed wetting in 50 of 59 pairs, and wrongly said 'wets' in 9 and 'does not wet' in 0, while guessing that metals alone are wetted gets 50. No nitride, silica or passivated face was among these. The search can miss a form's lowest cluster, and the slab, its mesh or a sheet's cell can be too small. A search of twice the effort from another seed, on 25 random pairs whose surface mostly stays intact, ended over 0.1 eV lower for 8 of 129 structures and as much higher for 1 (by at most 1.2 eV, or 11% of that one's binding against free atoms). It found 6 forms that the first hadn't, and missed 3. With a denser mesh (and a metal one layer thicker) or a wider sheet, the binding per atom of 12 clusters of four against free atoms moved by at most 0.09 eV (2%). Heaped less flat moved by at most 0.11 eV (10% of its mean size), but for one case whose new search missed the lowest heap, by 2.0 eV."], "members": [{"member": "2 atoms", "note": "Its own record lists doubts.", "r²SCAN+rVV10": 2.7, "PBEsol": 2.83, "rev-vdW-DF2": 2.57}, {"member": "3 atoms", "note": "Its own record lists doubts.", "r²SCAN+rVV10": 2.13, "PBEsol": 2.07, "rev-vdW-DF2": 1.94}, {"member": "4 atoms", "note": "Its flat form's atoms differ in height by 0.8 Å, so that form isn't a level layer. A reacted structure lies 0.7 eV lower in r²SCAN+rVV10. Its own record lists doubts.", "r²SCAN+rVV10": 1.96, "PBEsol": 1.96, "rev-vdW-DF2": 1.83}, {"member": "5 atoms", "note": "Its flat form's atoms differ in height by 0.9 Å, so that form isn't a level layer. Its own record lists doubts.", "r²SCAN+rVV10": 1.88, "PBEsol": 1.88, "rev-vdW-DF2": 1.71}, {"member": "6 atoms", "note": "Its flat form's atoms differ in height by 1.2 Å, so that form isn't a level layer. Its own record lists doubts.", "r²SCAN+rVV10": 1.75, "PBEsol": 1.76, "rev-vdW-DF2": 1.61}], "agreement": {"margin": 0.04, "all methods": {"on_each_member's_sign": {"agree": 5, "disagree": 0}, "on_each_pair's_order": {"agree": 10, "disagree": 0}}, "PBEsol against r²SCAN+rVV10": {"on_each_member's_sign": {"agree": 5, "disagree": 0}, "on_each_pair's_order": {"agree": 10, "disagree": 0}, "mean_difference": 0.016, "mean_absolute_difference_as_percent_of_the_mean_size": 1.9, "mean_absolute_difference_in_changes_between_members_as_percent_of_their_mean_size": 18.1}, "rev-vdW-DF2 against r²SCAN+rVV10": {"on_each_member's_sign": {"agree": 5, "disagree": 0}, "on_each_pair's_order": {"agree": 10, "disagree": 0}, "mean_difference": -0.152, "mean_absolute_difference_as_percent_of_the_mean_size": 7.3, "mean_absolute_difference_in_changes_between_members_as_percent_of_their_mean_size": 7.4}}}, {"quantity": "heaped less flat, for the whole cluster (positive if flat is lower), in eV", "methods_and_checks": ["Slab DFT in our DFT code, on the lowest flat and heaped clusters that a search with learned potentials and DFT found. Each semilocal method relaxed those, and any hybrid's or VASP's values are single points. A positive binding is a gain. One that breaks or much stretches a bond of the slab counts as reacted, and is used only where no other was found, or where most clusters react. A cluster is heaped if an atom sits on top of others, or stands over 1.2 Å above one and clearly further from the slab, so an upright one counts. Any other is called flat, and can be tilted, puckered or even three-dimensional. Either may be a saddle. This method missed our own marks against measurements. In r²SCAN+rVV10, dimers' binding on metals had a median error of 47% (0.09 eV; always guessing the measured median gives 34%), too strong in 6 of 14, with the right sign in 10 of 11 changes over 0.1 eV. Lone atoms' binding, nearly all on metals, had a median error of 26% (0.53 eV; always guessing the measured median gives 15%), too strong in 21 of 26, with the right sign in 48 of 62 changes over 0.1 eV. Whether the flat cluster of six is the lower gave the observed wetting in 50 of 59 pairs, and wrongly said 'wets' in 9 and 'does not wet' in 0, while guessing that metals alone are wetted gets 50. No nitride, silica or passivated face was among these. The search can miss a form's lowest cluster, and the slab, its mesh or a sheet's cell can be too small. A search of twice the effort from another seed, on 25 random pairs whose surface mostly stays intact, ended over 0.1 eV lower for 8 of 129 structures and as much higher for 1 (by at most 1.2 eV, or 11% of that one's binding against free atoms). It found 6 forms that the first hadn't, and missed 3. With a denser mesh (and a metal one layer thicker) or a wider sheet, the binding per atom of 12 clusters of four against free atoms moved by at most 0.09 eV (2%). Heaped less flat moved by at most 0.11 eV (10% of its mean size), but for one case whose new search missed the lowest heap, by 2.0 eV."], "members": [{"member": "3 atoms", "note": "Its own record lists doubts.", "r²SCAN+rVV10": 0.22, "PBEsol": 0.38, "rev-vdW-DF2": 0.29}, {"member": "4 atoms", "note": "Its flat form's atoms differ in height by 0.8 Å, so that form isn't a level layer. A reacted structure lies 0.7 eV lower in r²SCAN+rVV10. Its own record lists doubts.", "r²SCAN+rVV10": 0.18, "PBEsol": -0.15, "rev-vdW-DF2": -0.01, "HSE06+D3(BJ)": 0.15}], "agreement": {"margin": 0.05, "all methods": {"on_each_member's_sign": {"agree": 1, "disagree": 1}, "on_each_pair's_order": {"agree": 0, "disagree": 0, "too_close_to_tell": 1}}, "PBEsol against r²SCAN+rVV10": {"on_each_member's_sign": {"agree": 1, "disagree": 1}, "on_each_pair's_order": {"agree": 0, "disagree": 0, "too_close_to_tell": 1}, "mean_difference": -0.085, "mean_absolute_difference_as_percent_of_the_mean_size": 122.5, "mean_absolute_difference_in_changes_between_members_as_percent_of_their_mean_size": null}, "rev-vdW-DF2 against r²SCAN+rVV10": {"on_each_member's_sign": {"agree": 1, "disagree": 0, "too_close_to_tell": 1}, "on_each_pair's_order": {"agree": 0, "disagree": 0, "too_close_to_tell": 1}, "mean_difference": -0.06, "mean_absolute_difference_as_percent_of_the_mean_size": 65.0, "mean_absolute_difference_in_changes_between_members_as_percent_of_their_mean_size": null}}}]}